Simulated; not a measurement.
{"material": "Fm-3m PbSe(110) on P2/c InTaO₄(110)", "family": "junctions of semiconductors and insulators", "design": {"substrate": "InTaO4", "film": "PbSe", "fit": 1}, "method": "One abrupt interface between two stoichiometric slabs in vacuum, at 0 K, with the film strained to the substrate. Indices are on the axes of each space group's standard setting. Each crystal was relaxed beforehand in r²SCAN+rVV10 in VASP. The learned potential PET-MAD ranked its faces and endings, and with D3 chose the arrangement, and but for magnetic metals and some other magnets set the film's thinning and inner displacements and each slab's far face, which DFT holds as they are. r²SCAN+rVV10 in our DFT code (PAW, 480 eV, dipole correction) relaxed up to 6 Å on each side of the interface, and the same atoms of each slab alone, for up to three pairs of endings. The values are those of the pair with the highest work of separation less the cost of its two cuts, which is the potential's less what the bare slabs gain in DFT. Band edges are those of the unstrained bulk crystals in HSE06, plus any spin–orbit shift, lined up by the atoms' potentials in each slab's middle, and followed to the interface along any field there. The spin–orbit shifts of PbSe are HSE06's own, on that build. They're how far the whole zone's edges move, against the mean potential, when the coupling is turned on. The spin–orbit shifts of InTaO₄ are from r²SCAN in VASP.", "check_against_measurements": {"summary": "The valence offsets were compared with published measurements on 103 pairs, whatever face was measured, and the conduction offsets on 40, many of them derived from measured gaps. They were 0.91 and 0.93 eV off (root mean square). Half of the valence offsets were within 0.38 eV, but 19 missed by over 1 eV, and the worst by 3.9 eV. Sorted afterwards, those with a face that is said to be made neutral by a partly filled plane, or with a warning of a field, did no better than predicting no change, and those with a gap of over 6 eV were about 1.2 eV off. The work and the dipole are unchecked. About a fifth of the library was added after this comparison: most of its magnets, ordered alloys and semimetals, every crystal of over 24 atoms, and those with Pr, Nd or a noble gas.", "properties": {"valence offset": {"bar": "missed, with a mean error in a change of 0.92 eV, against a bar of 0.35 and 1.76 for predicting no change", "least_change_taken_as_resolved": "0.95 eV"}, "conduction offset": {"bar": "missed, with a mean error in a change of 0.70 eV, against a bar of 0.35 and 1.42 for predicting no change", "least_change_taken_as_resolved": "0.95 eV"}}}, "known_limit": "Our DFT code often warns that a k-mesh, which is shifted off Γ, lacks the crystal's symmetry. For 107 bulk crystals with that warning, the HSE06 gaps were within 0.1 eV of VASP's. Its effect on the slabs is untested.", "warnings": ["Nothing tests how far the two crystals would react in time, or whether this interface could be grown. Other faces, endings or oxygen contents can give very different values."], "caution": "Some of these results are doubtful; see the notes after them.", "substrate": {"formula": "InTaO4", "space_group": "P2/c", "lattice_lengths_A": [4.837, 5.782, 5.162], "face": "(110)", "cells_in_the_ending": 1, "outer_planes_before_relaxing": "InTaO₂, O₂ at 0.8 Å, O₂ at 2.0 Å, InTaO₂ at 2.7 Å", "on_the_relaxed_bare_face": "each element's outermost atom lies at a depth of 0.0 Å for O, 0.6 Å for In and 0.7 Å for Ta", "hse06_gap_eV": 5.32, "r2scan_rvv10_gap_without_spin_orbit_coupling_eV": 4.31, "spin_orbit_coupling_included": true, "bare_ionisation_energy_eV": 8.1, "bare_electron_affinity_eV": 2.79}, "film": {"formula": "PbSe", "space_group": "Fm-3m", "lattice_lengths_A": [6.145, 6.145, 6.145], "face": "(110)", "cells_in_the_ending": 1, "outer_planes_before_relaxing": "PbSe, PbSe at 2.2 Å", "on_the_relaxed_bare_face": "each element's outermost atom lies at a depth of 0.0 Å for Se and 0.1 Å for Pb", "note": "The lattice lengths are the unstrained crystal's, and the bare levels the strained film's.", "hse06_gap_eV": 0.15, "r2scan_rvv10_gap_without_spin_orbit_coupling_eV": 0.57, "spin_orbit_coupling_included": true, "bare_ionisation_energy_eV": 4.63, "bare_electron_affinity_eV": 4.48}, "fit": "3 cells of PbSe(110) on 2 of InTaO₄(110), with [1-1-2] along [1-10], in 77.8 Å² and 186 atoms; the film is strained by +0.3% and −3.2% in the plane and +1.3% along its normal", "values": {"valence_offset_eV": 3.33, "conduction_offset_eV": -1.83, "work_of_separation_J_per_m2": 0.66, "shortest_distance_across_A": 2.33, "interface_dipole_eV": -0.14, "alignment": "straddling (type I), with the lower conduction edge in PbSe and the higher valence edge in PbSe"}, "standard_errors": {}, "definitions": {"valence_offset_eV": "The film's valence edge less the substrate's.", "conduction_offset_eV": "The film's conduction edge less the substrate's.", "work_of_separation_J_per_m2": "The energy to part the interface into two relaxed slabs, with the film still strained.", "shortest_distance_across_A": "The shortest distance between an atom of the substrate and one of the film.", "interface_dipole_eV": "How far joining raises the film's levels against the substrate's, from where a common vacuum level puts them."}, "search": ["the learned potential PET-MAD, with D3's dispersion, relaxed 32 placings, and has a work of separation of 0.67 J/m² for this one", "InTaO₄ ends, before relaxing and in one cell of its face, in InTaO₂, O₂ at 0.8 Å, O₂ at 2.0 Å, InTaO₂ at 2.7 Å", "PbSe ends, before relaxing and in one cell of its face, in PbSe, PbSe at 2.2 Å"], "other_endings": [], "bonding": "shortest distance across 2.33 Å (Pb–O, the film's atom first); contacts within 1.17 times their covalent radii and 0.7 Å of both atoms' shortest: Pb–O 2.6 per nm² at 2.33–2.38 Å, Se–In 1.3 per nm² at 2.57 Å, Se–Ta 1.3 per nm² at 2.87 Å, Pb–In 1.3 per nm² at 3.11 Å", "structure": {"cell_A": [[-0.112, 7.537, 0.0], [-10.324, 0.0, 0.0], [0.0, 0.0, 56.0]], "symbols": "O O Ta In O O O O In Ta O O O O Ta In O O O O In Ta O O O O Ta In O O O O In Ta O O O O Ta In O O O O In Ta O O O O Ta In O O O O In Ta O O O O Ta In O O O O In Ta O O O O Ta In O O O O In Ta O O O O Ta In O O O O In Ta O O O O Ta In O O O O In Ta O O O O Ta In O O O O In Ta O O Pb Se Pb Se Pb Se Pb Se Pb Se Pb Se Pb Se Pb Se Pb Se Pb Se Pb Se Pb Se Pb Se Pb Se Pb Se Pb Se Pb Se Pb Se Pb Se Pb Se Pb Se Pb Se Pb Se Pb Se Pb Se Pb Se Pb Se Pb Se Pb Se Pb Se Pb Se Pb Se Pb Se", "substrate_atoms": 120, "positions_from_the_learned_potential_A": [[-3.35, 4.59, 6.94], [-3.81, 1.1, 6.88], [-3.83, 2.86, 7.6], [-3.56, 6.63, 7.52], [-0.39, 3.23, 8.02], [-1.71, 7.23, 8.15], [-2.95, 2.6, 9.23], [-4.59, 6.27, 9.33], [-1.11, 3.44, 9.95], [-1.11, 7.19, 9.89], [-0.28, 1.38, 10.13], [-2.05, 5.31, 10.16], [-2.66, 0.03, 10.93], [-4.48, 3.96, 11.0], [-3.7, 5.68, 11.19], [-3.68, 1.87, 11.21], [-0.17, 6.63, 11.73], [-1.91, 2.86, 11.9], [-2.95, 5.55, 12.92], [-4.64, 1.78, 13.08], [-1.18, 6.56, 13.6], [-1.12, 2.77, 13.61], [-0.37, 4.49, 13.81], [-2.06, 0.88, 13.84], [-2.76, 3.12, 14.68], [-4.57, 7.04, 14.71], [-3.7, 1.23, 14.9], [-3.76, 4.98, 14.92], [-0.18, 2.21, 15.43], [-1.98, 5.99, 15.59], [-2.95, 1.11, 16.63], [-4.76, 4.89, 16.79], [-1.18, 2.12, 17.31], [-1.23, 5.87, 17.32], [-0.37, 0.06, 17.52], [-2.18, 3.98, 17.55], [-2.87, 6.22, 18.38], [-4.57, 2.61, 18.42], [-3.82, 4.33, 18.61], [-3.76, 0.54, 18.63], [-0.29, 5.31, 19.14], [-1.98, 1.55, 19.3], [-3.03, 4.26, 20.35], [-4.75, 0.46, 20.55], [-1.26, 5.27, 21.0], [-1.23, 1.42, 21.01], [-0.53, 3.17, 21.22], [-2.28, 7.08, 21.35], [-2.85, 1.76, 22.14], [-4.72, 5.68, 22.22], [-3.97, 7.43, 22.39], [-3.75, 3.64, 22.26], [-0.23, 0.95, 22.85], [-2.03, 4.63, 23.09], [-3.36, 7.42, 24.14], [-4.48, 3.61, 24.23], [-1.37, 0.65, 24.52], [-1.13, 4.48, 24.7], [-0.7, 6.29, 24.99], [-1.82, 2.57, 25.26], [-8.52, 4.59, 6.94], [-8.97, 1.1, 6.88], [-9.0, 2.86, 7.6], [-8.73, 6.63, 7.52], [-5.55, 3.23, 8.02], [-6.87, 7.23, 8.15], [-8.12, 2.6, 9.23], [-9.75, 6.27, 9.33], [-6.27, 3.44, 9.95], [-6.27, 7.19, 9.89], [-5.44, 1.38, 10.13], [-7.21, 5.31, 10.16], [-7.82, 0.03, 10.93], [-9.64, 3.96, 11.0], [-8.86, 5.68, 11.19], [-8.84, 1.87, 11.21], [-5.33, 6.63, 11.73], [-7.07, 2.86, 11.9], [-8.11, 5.55, 12.92], [-9.81, 1.78, 13.08], [-6.34, 6.56, 13.6], [-6.28, 2.77, 13.61], [-5.53, 4.49, 13.81], [-7.23, 0.88, 13.84], [-7.92, 3.12, 14.68], [-9.73, 7.04, 14.71], [-8.87, 1.23, 14.9], [-8.92, 4.98, 14.92], [-5.34, 2.21, 15.43], [-7.15, 5.99, 15.59], [-8.11, 1.11, 16.63], [-9.92, 4.89, 16.79], [-6.34, 2.12, 17.31], [-6.4, 5.87, 17.32], [-5.53, 0.06, 17.52], [-7.34, 3.98, 17.55], [-8.04, 6.22, 18.38], [-9.73, 2.61, 18.42], [-8.98, 4.33, 18.61], [-8.92, 0.54, 18.63], [-5.46, 5.31, 19.14], [-7.15, 1.55, 19.3], [-8.21, 4.2, 20.33], [-9.92, 0.46, 20.49], [-6.44, 5.22, 20.97], [-6.41, 1.43, 21.03], [-5.6, 3.12, 21.28], [-7.43, 7.08, 21.26], [-8.04, 1.8, 22.08], [-9.84, 5.73, 22.09], [-9.04, 7.43, 22.35], [-9.07, 3.63, 22.27], [-5.53, 0.81, 22.96], [-7.27, 4.58, 22.86], [-8.36, 7.32, 24.06], [-9.85, 3.8, 24.22], [-6.51, 0.53, 24.83], [-6.28, 4.11, 24.37], [-6.36, 5.59, 25.46], [-6.99, 2.62, 25.14], [-0.85, 0.5, 49.09], [-9.57, 2.83, 49.12], [-0.95, 4.14, 47.15], [-2.66, 1.64, 47.13], [-0.91, 0.38, 44.72], [-9.55, 2.88, 44.72], [-0.96, 4.14, 42.62], [-2.65, 1.63, 42.62], [-0.91, 0.37, 40.41], [-9.55, 2.88, 40.41], [-0.96, 4.14, 38.21], [-2.65, 1.63, 38.21], [-0.91, 0.37, 36.01], [-9.55, 2.88, 36.01], [-0.96, 4.14, 33.81], [-2.65, 1.63, 33.81], [-0.92, 0.37, 31.66], [-9.55, 2.88, 31.72], [-0.96, 4.07, 29.31], [-2.65, 1.57, 29.35], [-0.74, 0.46, 27.59], [-9.55, 2.82, 27.42], [-4.33, 3.02, 49.09], [-2.73, 5.34, 49.12], [-4.43, 6.66, 47.15], [-6.14, 4.15, 47.13], [-4.38, 2.9, 44.72], [-2.7, 5.39, 44.72], [-4.44, 6.65, 42.62], [-6.13, 4.14, 42.62], [-4.39, 2.88, 40.41], [-2.7, 5.4, 40.41], [-4.44, 6.65, 38.21], [-6.13, 4.14, 38.21], [-4.39, 2.88, 36.01], [-2.7, 5.4, 36.01], [-4.44, 6.65, 33.81], [-6.13, 4.14, 33.81], [-4.38, 2.87, 31.59], [-2.74, 5.39, 31.7], [-4.36, 6.53, 29.29], [-6.15, 4.2, 29.34], [-3.78, 2.73, 26.46], [-2.6, 5.14, 27.08], [-7.81, 5.53, 49.09], [-6.09, 0.32, 49.12], [-7.8, 1.63, 47.15], [-9.62, 6.66, 47.13], [-7.86, 5.41, 44.72], [-6.07, 0.37, 44.72], [-7.81, 1.63, 42.62], [-9.61, 6.65, 42.62], [-7.87, 5.4, 40.41], [-6.07, 0.37, 40.41], [-7.81, 1.63, 38.21], [-9.61, 6.65, 38.21], [-7.87, 5.4, 36.01], [-6.07, 0.37, 36.01], [-7.81, 1.63, 33.81], [-9.61, 6.65, 33.81], [-7.78, 5.37, 31.6], [-5.97, 0.3, 31.62], [-7.8, 1.74, 29.39], [-9.65, 6.68, 29.5], [-7.81, 5.47, 27.32], [-6.11, 0.41, 27.39]], "relaxed_positions_A": [[-3.35, 4.59, 6.94], [-3.81, 1.1, 6.88], [-3.83, 2.86, 7.6], [-3.56, 6.63, 7.52], [-0.39, 3.23, 8.02], [-1.71, 7.23, 8.15], [-2.95, 2.6, 9.23], [-4.59, 6.27, 9.33], [-1.11, 3.44, 9.95], [-1.11, 7.19, 9.89], [-0.28, 1.38, 10.13], [-2.05, 5.31, 10.16], [-2.66, 0.03, 10.93], [-4.48, 3.96, 11.0], [-3.7, 5.68, 11.19], [-3.68, 1.87, 11.21], [-0.17, 6.63, 11.73], [-1.91, 2.86, 11.9], [-2.95, 5.55, 12.92], [-4.64, 1.78, 13.08], [-1.18, 6.56, 13.6], [-1.12, 2.77, 13.61], [-0.37, 4.49, 13.81], [-2.06, 0.88, 13.84], [-2.76, 3.12, 14.68], [-4.57, 7.04, 14.71], [-3.7, 1.23, 14.9], [-3.76, 4.98, 14.92], [-0.18, 2.21, 15.43], [-1.98, 5.99, 15.59], [-2.95, 1.11, 16.63], [-4.76, 4.89, 16.79], [-1.18, 2.12, 17.31], [-1.23, 5.87, 17.32], [-0.37, 0.06, 17.52], [-2.18, 3.98, 17.55], [-2.87, 6.22, 18.38], [-4.57, 2.61, 18.42], [-3.82, 4.33, 18.61], [-3.76, 0.54, 18.63], [-0.29, 5.31, 19.14], [-1.98, 1.55, 19.3], [-3.05, 4.25, 20.34], [-4.76, 0.45, 20.53], [-1.27, 5.26, 21.02], [-1.23, 1.4, 21.02], [-0.52, 3.16, 21.21], [-2.29, 7.07, 21.32], [-2.86, 1.76, 22.12], [-4.71, 5.67, 22.22], [-3.96, 7.43, 22.4], [-3.77, 3.64, 22.28], [-0.25, 0.92, 22.85], [-2.03, 4.63, 23.07], [-3.32, 7.42, 24.12], [-4.51, 3.58, 24.23], [-1.35, 0.65, 24.59], [-1.14, 4.47, 24.7], [-0.69, 6.28, 24.97], [-1.84, 2.6, 25.26], [-8.52, 4.59, 6.94], [-8.97, 1.1, 6.88], [-9.0, 2.86, 7.6], [-8.73, 6.63, 7.52], [-5.55, 3.23, 8.02], [-6.87, 7.23, 8.15], [-8.12, 2.6, 9.23], [-9.75, 6.27, 9.33], [-6.27, 3.44, 9.95], [-6.27, 7.19, 9.89], [-5.44, 1.38, 10.13], [-7.21, 5.31, 10.16], [-7.82, 0.03, 10.93], [-9.64, 3.96, 11.0], [-8.86, 5.68, 11.19], [-8.84, 1.87, 11.21], [-5.33, 6.63, 11.73], [-7.07, 2.86, 11.9], [-8.11, 5.55, 12.92], [-9.81, 1.78, 13.08], [-6.34, 6.56, 13.6], [-6.28, 2.77, 13.61], [-5.53, 4.49, 13.81], [-7.23, 0.88, 13.84], [-7.92, 3.12, 14.68], [-9.73, 7.04, 14.71], [-8.87, 1.23, 14.9], [-8.92, 4.98, 14.92], [-5.34, 2.21, 15.43], [-7.15, 5.99, 15.59], [-8.11, 1.11, 16.63], [-9.92, 4.89, 16.79], [-6.34, 2.12, 17.31], [-6.4, 5.87, 17.32], [-5.53, 0.06, 17.52], [-7.34, 3.98, 17.55], [-8.04, 6.22, 18.38], [-9.73, 2.61, 18.42], [-8.98, 4.33, 18.61], [-8.92, 0.54, 18.63], [-5.46, 5.31, 19.14], [-7.15, 1.55, 19.3], [-8.22, 4.2, 20.32], [-9.93, 0.45, 20.49], [-6.44, 5.22, 20.99], [-6.41, 1.42, 21.04], [-5.61, 3.12, 21.27], [-7.44, 7.07, 21.25], [-8.05, 1.79, 22.07], [-9.83, 5.72, 22.1], [-9.05, 7.42, 22.37], [-9.08, 3.63, 22.29], [-5.53, 0.8, 22.95], [-7.28, 4.59, 22.87], [-8.34, 7.32, 24.05], [-9.86, 3.77, 24.22], [-6.5, 0.52, 24.86], [-6.3, 4.1, 24.39], [-6.37, 5.56, 25.48], [-7.03, 2.6, 25.12], [-0.84, 0.51, 49.1], [-9.56, 2.83, 49.13], [-0.95, 4.15, 47.16], [-2.66, 1.64, 47.14], [-0.9, 0.39, 44.73], [-9.54, 2.88, 44.73], [-0.96, 4.14, 42.62], [-2.64, 1.63, 42.62], [-0.9, 0.37, 40.42], [-9.54, 2.89, 40.42], [-0.96, 4.14, 38.22], [-2.64, 1.63, 38.22], [-0.9, 0.37, 36.02], [-9.54, 2.89, 36.02], [-0.96, 4.14, 33.82], [-2.64, 1.63, 33.82], [-0.9, 0.39, 31.7], [-9.54, 2.89, 31.7], [-0.94, 4.11, 29.32], [-2.64, 1.6, 29.36], [-0.71, 0.5, 27.63], [-9.51, 2.84, 27.41], [-4.32, 3.02, 49.1], [-2.72, 5.34, 49.13], [-4.42, 6.66, 47.16], [-6.13, 4.15, 47.14], [-4.38, 2.9, 44.73], [-2.69, 5.4, 44.73], [-4.43, 6.66, 42.62], [-6.12, 4.14, 42.62], [-4.38, 2.89, 40.42], [-2.7, 5.4, 40.42], [-4.43, 6.66, 38.22], [-6.12, 4.14, 38.22], [-4.38, 2.89, 36.02], [-2.7, 5.4, 36.02], [-4.43, 6.66, 33.82], [-6.12, 4.14, 33.82], [-4.36, 2.9, 31.65], [-2.72, 5.39, 31.68], [-4.33, 6.55, 29.36], [-6.11, 4.2, 29.32], [-3.77, 2.74, 26.57], [-2.58, 5.17, 27.08], [-7.8, 5.53, 49.1], [-6.08, 0.32, 49.13], [-7.79, 1.63, 47.16], [-9.61, 6.66, 47.14], [-7.85, 5.41, 44.73], [-6.06, 0.37, 44.73], [-7.8, 1.63, 42.62], [-9.6, 6.66, 42.62], [-7.86, 5.4, 40.42], [-6.06, 0.37, 40.42], [-7.8, 1.63, 38.22], [-9.6, 6.66, 38.22], [-7.86, 5.4, 36.02], [-6.06, 0.37, 36.02], [-7.8, 1.63, 33.82], [-9.6, 6.66, 33.82], [-7.77, 5.39, 31.65], [-5.96, 0.3, 31.6], [-7.77, 1.78, 29.41], [-9.65, 6.72, 29.53], [-7.8, 5.5, 27.38], [-6.06, 0.42, 27.4]], "largest_force_eV_per_A": 0.059}, "notes_on_the_results": {"warnings": ["Spin–orbit coupling may close or invert PbSe's gap, so its edges may be out by a few tenths of an eV.", "The comparison with measurements had no search of the whole zone, and took every spin–orbit shift from r²SCAN, so it doesn't test how the edges of PbSe are found here."]}, "run_times": ["structure search with the learned potential PET-MAD and D3 (186 atoms): 300 s on 16 vCPUs (AMD EPYC).", "r²SCAN+rVV10 potentials and edges of a bulk crystal in our DFT code, 2 runs (2 to 12 atoms): 4 to 5 s each on 16 vCPUs (AMD EPYC).", "HSE06 band edges of a bulk crystal in our DFT code, 2 runs (2 to 12 atoms): 6 to 8 s each on 16 vCPUs (AMD EPYC).", "r²SCAN+rVV10 relaxation of a slab in our DFT code, 3 runs (66 to 186 atoms): 60 to 468 s each on 16 vCPUs (AMD EPYC).", "r²SCAN+rVV10 single point of a slab in our DFT code, 3 runs (66 to 186 atoms): 62 to 375 s each on 16 vCPUs (AMD EPYC, Intel Xeon).", "HSE06 band edges of InTaO₄, at listed points and over the zone, in our DFT code (12 atoms): 13 s on 16 vCPUs (AMD EPYC).", "HSE06 band edges of PbSe, at listed points and over the zone, in our DFT code (2 atoms): 9 s on 16 vCPUs (Intel Xeon).", "HSE06 band edges of PbSe over the zone, without and with spin–orbit coupling, each started from r²SCAN, in our DFT code (2 atoms): 41 s on 16 vCPUs (Intel Xeon)."]}